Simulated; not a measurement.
{"material": "F-43m InP(110) on P6₃/mmc CaIn₂P₂(10-10)", "family": "junctions of semiconductors and insulators", "design": {"substrate": "CaIn2P2", "film": "InP", "fit": 1}, "method": "One abrupt interface between two stoichiometric slabs in vacuum, at 0 K, with the film strained to the substrate. Indices are on the axes of each space group's standard setting. Each crystal was relaxed beforehand in r²SCAN+rVV10 in VASP. The learned potential PET-MAD ranked its faces and endings, and with D3 chose the arrangement, and but for magnetic metals and some other magnets set the film's thinning and inner displacements and each slab's far face, which DFT holds as they are. r²SCAN+rVV10 in our DFT code (PAW, 480 eV, dipole correction) relaxed up to 6 Å on each side of the interface, and the same atoms of each slab alone, for up to three pairs of endings. The values are those of the pair with the highest work of separation less the cost of its two cuts, which is the potential's less what the bare slabs gain in DFT. Band edges are those of the unstrained bulk crystals in HSE06, plus any spin–orbit shift from r²SCAN in VASP, lined up by the atoms' potentials in each slab's middle, and followed to the interface along any field there.", "check_against_measurements": {"summary": "The valence offsets were compared with published measurements on 103 pairs, whatever face was measured, and the conduction offsets on 40, many of them derived from measured gaps. They were 0.91 and 0.93 eV off (root mean square). Half of the valence offsets were within 0.38 eV, but 19 missed by over 1 eV, and the worst by 3.9 eV. Sorted afterwards, those with a face that is said to be made neutral by a partly filled plane, or with a warning of a field, did no better than predicting no change, and those with a gap of over 6 eV were about 1.2 eV off. The work and the dipole are unchecked. About a fifth of the library was added after this comparison: most of its magnets, ordered alloys and semimetals, every crystal of over 24 atoms, and those with Pr, Nd or a noble gas.", "properties": {"valence offset": {"bar": "missed, with a mean error in a change of 0.92 eV, against a bar of 0.35 and 1.76 for predicting no change", "least_change_taken_as_resolved": "0.95 eV"}, "conduction offset": {"bar": "missed, with a mean error in a change of 0.70 eV, against a bar of 0.35 and 1.42 for predicting no change", "least_change_taken_as_resolved": "0.95 eV"}}}, "known_limit": "Our DFT code often warns that a k-mesh, which is shifted off Γ, lacks the crystal's symmetry. For 107 bulk crystals with that warning, the HSE06 gaps were within 0.1 eV of VASP's. Its effect on the slabs is untested.", "warnings": ["Nothing tests how far the two crystals would react in time, or whether this interface could be grown. Other faces, endings or oxygen contents can give very different values."], "caution": "Some of these results are doubtful; see the notes after them.", "substrate": {"formula": "CaIn2P2", "space_group": "P6_3/mmc", "lattice_lengths_A": [4.036, 4.036, 17.422], "face": "(10-10)", "cells_in_the_ending": 1, "outer_planes_before_relaxing": "In₂, P₂ at 1.2 Å, Ca₂ at 2.3 Å", "on_the_relaxed_bare_face": "each element's outermost atom lies at a depth of 0.0 Å for In, 0.5 Å for P and 1.9 Å for Ca", "hse06_gap_eV": 1.14, "r2scan_rvv10_gap_without_spin_orbit_coupling_eV": 0.86, "spin_orbit_coupling_included": true, "bare_ionisation_energy_eV": 3.31, "bare_electron_affinity_eV": 2.17}, "film": {"formula": "InP", "space_group": "F-43m", "lattice_lengths_A": [5.886, 5.886, 5.886], "face": "(110)", "cells_in_the_ending": 1, "outer_planes_before_relaxing": "InP, InP at 2.1 Å", "on_the_relaxed_bare_face": "each element's outermost atom lies at a depth of 0.0 Å for P and 0.7 Å for In", "note": "The lattice lengths are the unstrained crystal's, and the bare levels the strained film's.", "hse06_gap_eV": 1.38, "r2scan_rvv10_gap_without_spin_orbit_coupling_eV": 1.06, "spin_orbit_coupling_included": true, "bare_ionisation_energy_eV": 5.55, "bare_electron_affinity_eV": 4.17}, "fit": "3 cells of InP(110) on 1 of CaIn₂P₂(10-10), with [1-10] along [1-210], in 70.3 Å² and 136 atoms; the film is strained by −1.3% and −3.0% in the plane and +1.6% along its normal", "values": {"valence_offset_eV": -1.58, "conduction_offset_eV": -1.34, "work_of_separation_J_per_m2": 0.4, "shortest_distance_across_A": 2.55, "interface_dipole_eV": 0.66, "alignment": "a broken gap (type III), with the lower conduction edge in InP and the higher valence edge in CaIn₂P₂"}, "standard_errors": {"valence_offset_eV": 0.2, "conduction_offset_eV": 0.2, "interface_dipole_eV": 0.2}, "definitions": {"valence_offset_eV": "The film's valence edge less the substrate's.", "conduction_offset_eV": "The film's conduction edge less the substrate's.", "work_of_separation_J_per_m2": "The energy to part the interface into two relaxed slabs, with the film still strained.", "shortest_distance_across_A": "The shortest distance between an atom of the substrate and one of the film.", "interface_dipole_eV": "How far joining raises the film's levels against the substrate's, from where a common vacuum level puts them.", "standard_errors": "Rough allowances for tied endings, a field in a slab, charge in r²SCAN's bands or a semimetal's gap on the k-mesh. They aren't statistical, and leave out the method's own error."}, "search": ["the learned potential PET-MAD, with D3's dispersion, relaxed 32 placings, and has a work of separation of 0.48 J/m² for this one", "CaIn₂P₂ ends, before relaxing and in one cell of its face, in In₂, P₂ at 1.2 Å, Ca₂ at 2.3 Å", "InP ends, before relaxing and in one cell of its face, in InP, InP at 2.1 Å"], "other_endings": [], "bonding": "shortest distance across 2.55 Å (P–In, the film's atom first); contacts within 1.17 times their covalent radii and 0.7 Å of both atoms' shortest: P–In 1.4 per nm² at 2.55 Å", "structure": {"cell_A": [[4.036, 0.0, 0.0], [0.0, 17.422, 0.0], [0.0, 0.0, 64.0]], "symbols": "In In P P Ca Ca In In P P In In P P Ca Ca In In P P In In P P Ca Ca In In P P In In P P Ca Ca In In P P In In P P Ca Ca In In P P In In P P Ca Ca In In P P In In P P Ca Ca P P In In In P In P In P In P In P In P In P In P In P In P In P In P In P In P In P In P In P In P In P In P In P In P In P In P In P In P In P In P In P In P In P In P In P", "substrate_atoms": 70, "positions_from_the_learned_potential_A": [[4.04, 14.46, 7.59], [4.03, 11.68, 7.61], [2.02, 10.34, 8.3], [2.02, 15.81, 8.29], [4.03, 0.17, 9.63], [4.03, 8.54, 9.63], [2.02, 14.47, 10.67], [2.02, 11.67, 10.68], [2.02, 6.94, 10.65], [2.01, 1.78, 10.66], [4.03, 2.98, 11.75], [4.03, 5.74, 11.74], [4.03, 10.52, 11.82], [4.03, 15.62, 11.82], [2.02, 0.08, 12.99], [2.02, 8.63, 12.99], [4.04, 14.46, 14.17], [4.04, 11.68, 14.17], [4.04, 6.92, 14.17], [4.04, 1.79, 14.17], [2.02, 2.97, 15.33], [2.02, 5.75, 15.33], [2.02, 10.5, 15.33], [2.02, 15.63, 15.33], [4.04, 0.0, 16.5], [4.04, 8.71, 16.5], [2.02, 14.46, 17.66], [2.02, 11.68, 17.66], [2.02, 6.92, 17.66], [2.02, 1.79, 17.66], [0.0, 2.97, 18.83], [0.0, 5.75, 18.83], [0.0, 10.5, 18.83], [0.0, 15.63, 18.83], [2.02, 0.0, 19.99], [2.02, 8.71, 19.99], [4.04, 14.46, 21.16], [4.04, 11.68, 21.16], [4.04, 6.92, 21.16], [4.04, 1.79, 21.16], [2.02, 2.97, 22.32], [2.02, 5.75, 22.32], [2.02, 10.5, 22.32], [2.02, 15.63, 22.32], [4.04, 0.0, 23.49], [4.04, 8.71, 23.49], [2.02, 14.46, 24.65], [2.02, 11.68, 24.65], [2.02, 6.92, 24.65], [2.02, 1.79, 24.65], [0.0, 2.97, 25.82], [0.0, 5.75, 25.82], [0.0, 10.5, 25.82], [0.0, 15.63, 25.82], [2.02, 17.35, 27.01], [2.02, 8.78, 27.01], [4.03, 14.47, 28.28], [4.03, 11.68, 28.28], [0.0, 6.92, 28.11], [4.03, 1.78, 28.12], [2.01, 2.95, 29.28], [2.02, 5.72, 29.23], [2.02, 10.47, 29.35], [2.01, 15.67, 29.36], [4.03, 17.35, 30.39], [4.03, 8.81, 30.41], [2.02, 6.94, 31.53], [2.02, 1.77, 31.62], [4.03, 2.95, 32.68], [4.03, 5.78, 32.58], [2.02, 6.3, 55.73], [0.01, 1.77, 56.41], [0.01, 2.99, 54.14], [2.03, 4.49, 54.02], [2.02, 5.91, 51.9], [0.01, 1.61, 51.97], [0.0, 2.98, 49.83], [2.02, 4.48, 49.83], [2.02, 5.88, 47.71], [0.0, 1.57, 47.71], [0.0, 2.98, 45.6], [2.02, 4.48, 45.6], [2.02, 5.88, 43.49], [0.0, 1.57, 43.49], [0.0, 2.98, 41.37], [2.02, 4.48, 41.37], [2.03, 5.92, 39.32], [0.01, 1.58, 39.24], [0.02, 3.04, 37.18], [2.04, 4.53, 37.17], [2.05, 6.29, 35.43], [0.01, 1.69, 34.98], [2.02, 0.5, 55.73], [0.01, 13.38, 56.41], [0.01, 14.6, 54.14], [2.03, 16.1, 54.02], [2.02, 0.1, 51.9], [0.01, 13.22, 51.97], [0.0, 14.59, 49.83], [2.02, 16.09, 49.83], [2.02, 0.07, 47.71], [0.0, 13.19, 47.71], [0.0, 14.59, 45.6], [2.02, 16.09, 45.6], [2.02, 0.07, 43.49], [0.0, 13.19, 43.49], [0.0, 14.59, 41.37], [2.02, 16.09, 41.37], [2.03, 0.07, 39.29], [0.01, 13.21, 39.22], [0.01, 14.52, 37.04], [2.03, 16.04, 37.18], [2.02, 0.31, 35.38], [0.01, 13.39, 34.72], [2.02, 12.11, 55.73], [0.01, 7.58, 56.41], [0.01, 8.79, 54.14], [2.03, 10.29, 54.02], [2.02, 11.71, 51.9], [0.01, 7.41, 51.97], [0.0, 8.78, 49.83], [2.02, 10.28, 49.83], [2.02, 11.69, 47.71], [0.0, 7.38, 47.71], [0.0, 8.78, 45.6], [2.02, 10.28, 45.6], [2.02, 11.69, 43.49], [0.0, 7.38, 43.49], [0.0, 8.78, 41.37], [2.02, 10.28, 41.37], [2.02, 11.71, 39.3], [0.01, 7.4, 39.23], [0.01, 8.82, 37.13], [2.03, 10.32, 37.13], [2.02, 12.11, 35.39], [0.03, 7.61, 34.8]], "relaxed_positions_A": [[4.04, 14.46, 7.59], [4.03, 11.68, 7.61], [2.02, 10.34, 8.3], [2.02, 15.81, 8.29], [4.03, 0.17, 9.63], [4.03, 8.54, 9.63], [2.02, 14.47, 10.67], [2.02, 11.67, 10.68], [2.02, 6.94, 10.65], [2.01, 1.78, 10.66], [4.03, 2.98, 11.75], [4.03, 5.74, 11.74], [4.03, 10.52, 11.82], [4.03, 15.62, 11.82], [2.02, 0.08, 12.99], [2.02, 8.63, 12.99], [4.04, 14.46, 14.17], [4.04, 11.68, 14.17], [4.04, 6.92, 14.17], [4.04, 1.79, 14.17], [2.02, 2.97, 15.33], [2.02, 5.75, 15.33], [2.02, 10.5, 15.33], [2.02, 15.63, 15.33], [4.04, 0.0, 16.5], [4.04, 8.71, 16.5], [2.02, 14.46, 17.66], [2.02, 11.68, 17.66], [2.02, 6.92, 17.66], [2.02, 1.79, 17.66], [0.0, 2.97, 18.83], [0.0, 5.75, 18.83], [0.0, 10.5, 18.83], [0.0, 15.63, 18.83], [2.02, 0.0, 19.99], [2.02, 8.71, 19.99], [4.04, 14.46, 21.16], [4.04, 11.68, 21.16], [4.04, 6.92, 21.16], [4.04, 1.79, 21.16], [2.02, 2.97, 22.32], [2.02, 5.75, 22.32], [2.02, 10.5, 22.32], [2.02, 15.63, 22.32], [4.04, 0.0, 23.49], [4.04, 8.71, 23.49], [2.02, 14.46, 24.65], [2.02, 11.68, 24.65], [2.02, 6.92, 24.65], [2.02, 1.79, 24.65], [0.0, 2.97, 25.82], [0.0, 5.75, 25.82], [0.0, 10.5, 25.82], [0.0, 15.63, 25.82], [2.02, 17.36, 27.01], [2.02, 8.78, 27.0], [4.04, 14.5, 28.26], [4.04, 11.67, 28.25], [0.0, 6.91, 28.14], [4.04, 1.79, 28.14], [2.02, 2.93, 29.3], [2.02, 5.72, 29.26], [2.02, 10.49, 29.35], [2.02, 15.67, 29.36], [4.04, 17.33, 30.43], [4.04, 8.83, 30.39], [2.02, 6.98, 31.57], [2.02, 1.76, 31.65], [4.04, 2.93, 32.74], [4.04, 5.73, 32.49], [2.03, 6.34, 55.68], [0.01, 1.8, 56.36], [0.02, 3.02, 54.09], [2.03, 4.52, 53.97], [2.03, 5.94, 51.86], [0.01, 1.64, 51.92], [0.01, 3.01, 49.78], [2.03, 4.51, 49.78], [2.02, 5.92, 47.67], [0.01, 1.61, 47.67], [0.01, 3.01, 45.56], [2.03, 4.51, 45.56], [2.02, 5.92, 43.44], [0.01, 1.61, 43.44], [0.01, 3.01, 41.33], [2.03, 4.51, 41.33], [2.02, 5.94, 39.25], [0.01, 1.59, 39.23], [0.0, 2.96, 37.11], [2.02, 4.49, 37.15], [2.02, 6.32, 35.47], [0.0, 1.66, 34.96], [2.03, 0.53, 55.68], [0.01, 13.42, 56.36], [0.02, 14.64, 54.09], [2.03, 16.14, 53.97], [2.03, 0.13, 51.86], [0.01, 13.26, 51.92], [0.01, 14.63, 49.78], [2.03, 16.13, 49.78], [2.02, 0.11, 47.67], [0.01, 13.22, 47.67], [0.01, 14.63, 45.56], [2.03, 16.13, 45.56], [2.02, 0.11, 43.44], [0.01, 13.22, 43.44], [0.01, 14.63, 41.33], [2.03, 16.13, 41.33], [2.02, 0.07, 39.18], [0.01, 13.27, 39.17], [0.01, 14.64, 36.98], [2.02, 16.15, 37.03], [2.02, 0.14, 34.86], [0.01, 13.47, 34.68], [2.03, 12.14, 55.68], [0.01, 7.61, 56.36], [0.02, 8.83, 54.09], [2.03, 10.33, 53.97], [2.03, 11.75, 51.86], [0.01, 7.45, 51.92], [0.01, 8.82, 49.78], [2.03, 10.32, 49.78], [2.02, 11.72, 47.67], [0.01, 7.42, 47.67], [0.01, 8.82, 45.56], [2.03, 10.32, 45.56], [2.02, 11.72, 43.44], [0.01, 7.42, 43.44], [0.01, 8.82, 41.33], [2.03, 10.32, 41.33], [2.02, 11.77, 39.25], [0.01, 7.45, 39.19], [0.01, 8.87, 37.06], [2.02, 10.37, 37.09], [2.02, 12.19, 35.34], [0.0, 7.63, 34.78]], "largest_force_eV_per_A": 0.052}, "notes_on_the_results": {"warnings": ["Alone, the slab of CaIn₂P₂ has states deep in its gap, as a face that isn't fully reconstructed does. Its bare levels, the dipole and the work may therefore be far from a real surface's, and so may the line-up where the crystals hardly bond.", "In r²SCAN's narrower gaps the two crystals' bands overlap, so charge that passes between them may make the offsets too small."]}, "run_times": ["structure search with the learned potential PET-MAD and D3 (136 atoms): 163 s on 16 vCPUs (AMD EPYC).", "r²SCAN+rVV10 potentials and edges of a bulk crystal in our DFT code, 2 runs (2 to 10 atoms): 13 to 14 s each on 16 vCPUs (Intel Xeon).", "HSE06 band edges of a bulk crystal in our DFT code, 2 runs (2 to 10 atoms): 13 to 19 s each on 16 vCPUs (Intel Xeon).", "r²SCAN+rVV10 relaxation of a slab in our DFT code, 3 runs (66 to 136 atoms): 133 to 1,630 s each on 16 vCPUs (Intel Xeon).", "r²SCAN+rVV10 single point of a slab in our DFT code, 3 runs (66 to 136 atoms): 44 to 385 s each on 16 vCPUs (AMD EPYC, Intel Xeon)."]}